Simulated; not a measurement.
{"series": "Competing phases: perovskite BaTiO₃ with 4 Sr for Ba and 4 M for Ti in 8 formula units, with its cations in a quasi-random order, stress-free", "what_changes": "M", "about": "These values are gathered from the members' own records, and the series may have further members that aren't given here. A pair of members is compared in the methods that have both. The methods disagree on it if two put it in opposite orders, each by more than any stated margin, and it's otherwise too close to tell if one is within that margin. Signs are counted likewise. A percentage is null where the mean size is within the margin. Agreement between methods doesn't show that they're right.", "quantities": [{"quantity": "its energy over the compounds into which it could split, in meV per formula unit", "methods_and_checks": ["DFT in VASP at 0 K, in small ordered cells, from structures that the learned potential PET-MAD proposed. Each functional has its own relaxations, but for HSE06, which is on the r²SCAN+rVV10 structures. For such cells it has no check against measurements. A doped cell is one arrangement in one shape of cell, either of which can decide the sign of a change."], "members": [{"member": "Hf", "note": "As the cell repeats, its added Sr and Hf atoms form an endless network of sites under 4 Å apart.", "r²SCAN+rVV10": 39.0, "PBEsol": 54.9, "LDA": 65.0, "HSE06": 32.7}, {"member": "Zr", "note": "As the cell repeats, its added Sr and Zr atoms form an endless network of sites under 4 Å apart.", "r²SCAN+rVV10": 46.5, "PBEsol": 57.4, "LDA": 70.3, "HSE06": 36.7}], "agreement": {"margin": 1.5, "all methods": {"on_each_member's_sign": {"agree": 2, "disagree": 0}, "on_each_pair's_order": {"agree": 1, "disagree": 0}}, "PBEsol against r²SCAN+rVV10": {"on_each_member's_sign": {"agree": 2, "disagree": 0}, "on_each_pair's_order": {"agree": 1, "disagree": 0}, "mean_difference": 13.4, "mean_absolute_difference_as_percent_of_the_mean_size": 31.3, "mean_absolute_difference_in_changes_between_members_as_percent_of_their_mean_size": 66.7}, "LDA against r²SCAN+rVV10": {"on_each_member's_sign": {"agree": 2, "disagree": 0}, "on_each_pair's_order": {"agree": 1, "disagree": 0}, "mean_difference": 24.9, "mean_absolute_difference_as_percent_of_the_mean_size": 58.2, "mean_absolute_difference_in_changes_between_members_as_percent_of_their_mean_size": 29.3}, "HSE06 against r²SCAN+rVV10": {"on_each_member's_sign": {"agree": 2, "disagree": 0}, "on_each_pair's_order": {"agree": 1, "disagree": 0}, "mean_difference": -8.05, "mean_absolute_difference_as_percent_of_the_mean_size": 18.8, "mean_absolute_difference_in_changes_between_members_as_percent_of_their_mean_size": 46.7}}}]}